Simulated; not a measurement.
{"material": "amorphous Ge₃₇Ga₁₃Se₄₁.₅S₈.₅", "family": "chalcogenide glasses", "design": {"Ge": 37, "As": 0, "Sb": 0, "Si": 0, "Ga": 13, "chalcogens": {"Se": 83, "S": 17}}, "nominal_atomic_percent": {"Ge": 37, "Ga": 13, "Se": 41.5, "S": 8.5}, "method": "One small cell of this glass, which a learned potential quenched from the melt. r²SCAN-D3 in the DFT code relaxed the atoms without spin, in a cell whose volume the potential had set, and HSE06 was run on the result. A gap lies between a cell's highest filled and lowest empty levels at Γ. The gap without tail states leaves about four orbitals per hundred atoms out of each band. The formation energy is from the elements' crystals, with no correction. The quench is many orders of magnitude faster than any real melt's, and the glass has no hydrogen or pores, so a deposited film may be denser or lighter. This composition may crystallise or unmix when it is really melted. In tests r²SCAN-D3 lowered the potential's resting cells by 20 to 75 meV/atom, so the potential's structures are approximate.", "check_against_measurements": "None of these values has been checked against measurements.", "atoms_in_the_cell": {"Ga": 10, "Ge": 30, "S": 7, "Se": 33}, "shows_crystalline_order": false, "formation_energy_ev_per_atom": -0.262, "r2scan_gap_ev": 0.964, "r2scan_gap_without_tail_states_ev": 1.582, "hse06_gap_ev": 1.295, "hse06_gap_without_tail_states_ev": 1.983, "relaxation": {"converged": true, "steps": 15, "energy_change_ev": -2.286, "largest_force_left_ev_per_angstrom": 0.039}, "structure_from_the_learned_potential": {"cubic_cell_side_angstrom": 12.766, "positions_angstrom": {"Ga": [[10.401, 6.204, 5.494], [1.016, 8.402, 5.423], [3.652, 6.587, 6.999], [3.759, 7.664, 10.466], [8.213, 9.564, 3.898], [0.069, 8.081, 12.183], [0.501, 11.878, 5.368], [10.192, 12.39, 2.601], [7.654, 0.191, 6.186], [7.477, 6.473, 6.001]], "Ge": [[8.883, 5.312, 9.15], [4.383, 6.747, 3.664], [3.608, 12.685, 12.149], [5.247, 1.841, 2.479], [6.357, 12.311, 9.262], [3.256, 0.477, 3.213], [8.354, 10.651, 11.775], [9.68, 7.163, 10.845], [0.91, 6.299, 2.483], [11.881, 4.627, 11.85], [1.061, 5.051, 4.596], [1.011, 1.41, 2.701], [2.715, 3.98, 9.921], [11.569, 10.019, 9.797], [2.445, 0.525, 8.498], [2.568, 5.816, 0.768], [4.91, 11.066, 10.804], [2.305, 3.66, 12.387], [5.681, 10.957, 1.831], [9.397, 2.944, 4.081], [12.059, 3.624, 8.338], [4.236, 2.204, 0.206], [5.088, 3.474, 9.522], [6.433, 5.515, 9.25], [10.365, 12.74, 8.59], [11.094, 2.437, 6.132], [9.104, 3.054, 10.337], [6.825, 3.125, 4.001], [9.915, 10.609, 0.91], [4.962, 1.35, 8.286]], "S": [[5.922, 9.785, 3.679], [8.967, 1.511, 7.497], [1.582, 2.805, 8.304], [8.932, 4.841, 6.827], [12.056, 0.448, 6.82], [4.526, 5.457, 1.692], [5.901, 7.007, 7.568]], "Se": [[9.532, 4.209, 12.423], [5.851, 6.776, 11.134], [10.041, 1.885, 2.042], [1.056, 8.564, 3.044], [2.886, 12.173, 5.317], [6.691, 5.664, 3.926], [0.305, 2.778, 0.639], [8.15, 0.056, 10.806], [11.348, 1.88, 10.024], [11.788, 6.49, 0.908], [9.167, 11.705, 4.676], [12.01, 10.355, 12.402], [2.355, 6.239, 9.044], [12.376, 9.968, 6.449], [9.081, 8.266, 5.859], [6.166, 9.708, 12.517], [2.514, 8.074, 12.544], [7.005, 11.03, 7.417], [6.062, 2.92, 11.632], [3.63, 9.764, 9.354], [12.624, 12.015, 2.991], [3.259, 8.72, 6.119], [0.558, 2.725, 4.693], [9.353, 8.619, 2.037], [3.255, 11.365, 1.549], [1.651, 0.246, 10.874], [9.018, 9.361, 9.82], [12.027, 7.482, 9.952], [5.822, 1.735, 5.903], [6.885, 0.202, 1.768], [3.377, 4.877, 5.31], [12.688, 6.291, 6.366], [10.279, 5.086, 3.426]]}}, "structure_relaxed_by_dft": {"cubic_cell_side_angstrom": 12.766, "positions_angstrom": {"Ga": [[10.358, 6.252, 5.342], [0.948, 8.326, 5.51], [3.642, 6.422, 6.841], [3.857, 7.687, 10.377], [8.32, 9.618, 3.907], [0.165, 8.187, 12.056], [0.385, 11.764, 5.524], [10.265, 12.45, 2.661], [7.567, 12.72, 6.277], [7.427, 6.489, 5.903]], "Ge": [[9.131, 5.22, 9.191], [4.472, 6.797, 3.485], [3.653, 0.026, 12.339], [5.134, 1.886, 2.774], [6.411, 12.262, 9.402], [3.078, 0.454, 3.447], [8.54, 10.666, 11.744], [9.942, 7.207, 10.771], [0.827, 6.308, 2.299], [11.625, 4.718, 11.599], [0.973, 4.902, 4.343], [0.881, 1.367, 2.452], [2.859, 3.917, 9.87], [11.626, 10.18, 9.66], [2.389, 0.47, 8.529], [2.635, 5.815, 0.708], [4.956, 11.131, 11.012], [2.249, 3.705, 12.264], [5.718, 11.067, 1.953], [9.335, 2.948, 4.039], [11.954, 3.691, 8.528], [4.145, 2.317, 0.429], [5.241, 3.338, 9.62], [6.6, 5.412, 9.317], [10.456, 12.719, 8.397], [10.877, 2.526, 6.175], [8.929, 2.843, 10.202], [6.557, 3.436, 4.518], [10.051, 10.575, 0.963], [4.928, 1.211, 8.407]], "S": [[6.02, 9.795, 3.725], [8.937, 1.431, 7.387], [1.664, 2.848, 8.312], [8.97, 4.987, 6.752], [12.134, 0.618, 6.821], [4.648, 5.568, 1.523], [5.867, 6.714, 7.532]], "Se": [[9.314, 4.159, 12.243], [5.944, 6.83, 11.096], [10.079, 1.902, 1.983], [0.847, 8.513, 3.095], [2.77, 12.054, 5.536], [6.856, 6.017, 3.665], [0.081, 3.104, 0.203], [8.225, 0.108, 10.871], [11.235, 1.821, 9.957], [11.782, 6.57, 0.666], [9.237, 11.706, 4.743], [12.141, 10.477, 12.424], [2.489, 6.165, 9.008], [12.197, 9.839, 6.511], [9.033, 8.297, 5.888], [6.293, 9.788, 12.599], [2.599, 8.051, 12.48], [6.96, 10.84, 7.609], [6.004, 2.966, 11.866], [3.568, 9.9, 9.529], [12.643, 11.949, 3.149], [3.145, 8.634, 6.326], [0.488, 2.629, 4.631], [9.372, 8.602, 2.051], [3.329, 11.365, 1.703], [1.751, 0.256, 11.004], [9.14, 9.374, 9.748], [12.268, 7.692, 9.777], [5.558, 1.261, 6.046], [6.833, 0.345, 1.935], [3.419, 4.782, 5.072], [12.681, 6.126, 6.189], [10.303, 5.075, 3.305]]}}, "run_times": ["a learned potential's quench at 0.5 K/ps in LAMMPS, 4 melts to a run, 4 runs (400 atoms): 7,527 to 7,670 s each on 4 vCPUs (AMD EPYC).", "a learned potential's quench of 6 small cells in LAMMPS (79 atoms): 335 s on 4 vCPUs (AMD EPYC).", "r²SCAN-D3 relaxation, 6 runs (77 to 80 atoms): 99 to 265 s each on 16 vCPUs (AMD EPYC, Intel Xeon).", "r²SCAN-D3 single point, 6 runs (77 to 80 atoms): 8 to 15 s each on 16 vCPUs (AMD EPYC).", "HSE06 single point, 6 runs (77 to 80 atoms): 23 to 38 s each on 16 vCPUs (AMD EPYC)."]}